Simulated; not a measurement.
{"property": "how strain changes a point defect's energies", "host": "wurtzite GaN", "formula": "GaN", "defect": "Sn on a site of Ga paired with a vacancy of N", "symbol": "Sn_Ga–v_N", "method": "Plane-wave PAW DFT, in a supercell of 300 sites with one k-point at Γ, Gaussian smearing of 0.01 eV and no symmetry, at 0 K and without vibrations, dispersion or spin–orbit coupling. Each charge starts from its own lowest site, structure and spin, which a search of many sites, rebonded shapes and random moves had found in r²SCAN and HSE06, without strain and with an older build. HSE06 relaxed the atoms to 0.005 eV/Å without strain, and to 0.01 at each strain of the series. DD-r²SCAN and r²SCAN each moved the atoms again, without strain. Each method has its own lattice and elastic constants, and its cutoff's middle is 510 eV in HSE06, 570 eV in DD-r²SCAN and 570 eV in r²SCAN. DD-r²SCAN is a dielectric-dependent global hybrid on r²SCAN, whose 18.4% of exact exchange is the inverse of r²SCAN's optical permittivity. G₀W₀ gives only the slope of the host's gap, on r²SCAN's orbitals and lattice and among 6×6×2 k-points, and warned that its gap or screening isn't converged. Each relaxed cell was searched for lower electronic states, with an open shell's net spin held. A strained one starts from the unstrained structure and magnetic order, so another form may come lower under strain. Dipoles come from the stress less the perfect supercell's, averaged over the defect's own symmetry. Charged formation energies have Kumagai and Oba's correction, with r²SCAN's static permittivity and its slope in the strain. Their dipoles take the band edge's own slope, in place of the program's estimated offset.", "known_error": "Against measurements, and as a share of their mean size, HSE06 missed the volumes of 12 dopants in Si, Ge, GaAs and diamond by 20% on average, the pressure shifts of 16 levels in Si, Ge, GaAs and InP by 19%, and the traceless dipoles of 6 defects in Si and diamond by 26%, with every clear sign right. Most of those levels' shifts are largely the band's own. No other host was checked, and so no oxide or nitride.", "definitions": "Strain and stress are positive in tension. The conventional cell's a lies along x and its b in the plane of x and y, and tensors are listed as xx, yy, zz, yz, xz and xy. The elastic dipole is minus the formation energy's slope in the strain, with the atoms' chemical potentials fixed. The relaxation volume is that energy's slope in the pressure, where 1 Å³ is 6.24 meV/GPa. It's the crystal's change of volume at a fixed number of sites. An atom's listed neighbours are only its nearest, and may leave out bonds that are over about a tenth longer. So these volumes and the series leave out the new site that a vacancy's atom may take elsewhere, which its formation volume and enthalpy would include. A charged defect's values depend on where its electrons go, and have the Fermi level tied to the valence band's top unless they name the conduction band. Where a strain splits either edge, dipoles and slopes take its mean, while the series takes the highest valence state and the lowest conduction one. Under biaxial strain the crystal is a film on the named plane with a free face, and under uniaxial stress a bar along the named direction with free sides, both by linear elasticity. Slopes are for the printed orientation under each equivalent plane or direction. The series takes at each sign the one that lowers the energy most, as if the defect could turn. Each charge is oriented and turned by itself, so the difference of two charges' printed slopes needn't be a level's. The values hold only for the printed form and its copies under the host's symmetry. Any form on an unlike site or along an unlike bond (basal instead of along c, or the reverse) wasn't strained, though it can lie close in energy and have slopes of the other sign.", "notes": ["At a biaxial strain of -2% in HSE06, the charge +1 may have changed its form, as an atom moved 0.19 Å and its energy is 25 meV lower than the stresses account for."], "host_crystal": {"space_group": "P6_3mc", "a_b_c_Å": {"HSE06": [3.185, 3.185, 5.178], "DD-r²SCAN": [3.171, 3.171, 5.157], "r²SCAN": [3.184, 3.184, 5.184]}, "volume_per_atom_Å3": {"HSE06": 11.37, "DD-r²SCAN": 11.23, "r²SCAN": 11.38}, "bulk_modulus_GPa": {"HSE06": 199, "DD-r²SCAN": 209, "r²SCAN": 196}, "elastic_constants_in_HSE06_GPa": {"C11": 368, "C12": 134, "C13": 96, "C33": 402, "C44": 101, "C66": 117}, "band_gap_eV": {"HSE06": 3.22, "DD-r²SCAN": 3.81, "r²SCAN": 2.37}, "gap_under_pressure_meV_per_GPa": {"HSE06": 38.6, "DD-r²SCAN": 37.6, "r²SCAN": 35.7, "G₀W₀": 46.2}, "dipole_to_add_per_unit_charge_for_the_conduction_band_in_HSE06_eV": [5.9, 5.9, 11.2, 0.0, 0.0, 0.0]}, "states": [{"charge": 2, "net_spin_μB": 0, "structure_in_HSE06": {"point_group_within_0.1_Å": "m", "in_words": "One Sn has 3 N at 2.09 to 2.10 Å, and lies 0.28 Å from a site of Ga, which in the perfect crystal has 4 neighbours at a mean 1.95 Å. A site of N, which in the perfect crystal has 4 neighbours at a mean 1.95 Å, is empty, with 1 Sn at 1.66 Å and 3 Ga at 2.15 to 2.25 Å from its middle.", "nearest_atoms_Å": ["Sn 0.00 -0.79 0.27", "N 1.63 -1.96 -0.29", "N -1.63 -1.96 -0.29", "N 0.00 -1.02 2.35", "Ga 1.76 1.79 0.45", "Ga -1.76 1.79 0.45", "Ga 0.00 0.78 -2.52"]}, "Bader_charges_and_volumes_in_HSE06": "Sn +1.23 e and 19.2 Å³; the perfect host's Ga +1.69 e and 9.1 Å³; the perfect host's N -1.69 e and 13.7 Å³", "elastic_dipole_eV": {"HSE06": [11.4, 7.9, 6.0, 1.5, 0.0, 0.0], "DD-r²SCAN": [11.9, 8.2, 6.2, 1.6, 0.0, 0.0], "r²SCAN": [12.1, 8.4, 6.3, 1.6, 0.0, 0.0]}, "relaxation_volume_Å3": {"HSE06": 6.8, "DD-r²SCAN": 6.7, "r²SCAN": 7.3}, "relaxation_volume_with_the_Fermi_level_at_the_conduction_band_Å3": {"HSE06": 19.2, "DD-r²SCAN": 18.8, "r²SCAN": 18.7}, "slopes_of_the_formation_energy": {"meV_per_%_of_biaxial_strain": {"(0 0 1)": {"HSE06": -165, "DD-r²SCAN": -171, "r²SCAN": -176}}, "meV_per_%_of_strain_under_uniaxial_stress": {"[1 0 0]": {"HSE06": -79, "DD-r²SCAN": -82, "r²SCAN": -84}, "[1 1 0], [0 1 0]": {"HSE06": -44, "DD-r²SCAN": -45, "r²SCAN": -47}}}}, {"charge": 1, "net_spin_μB": 1, "structure_in_HSE06": {"point_group_within_0.04_Å": "1", "in_words": "One Sn has 3 N at 2.10 to 2.13 Å, and lies 0.31 Å from a site of Ga, which in the perfect crystal has 4 neighbours at a mean 1.95 Å. A site of N, which in the perfect crystal has 4 neighbours at a mean 1.95 Å, is empty, with 1 Sn at 1.66 Å and 3 Ga at 2.01 to 2.06 Å from its middle. The largest moments, in μB, are 0.15 on Sn, 0.15 on Ga and 0.14 on Ga.", "nearest_atoms_Å": ["Sn -0.64 -0.44 0.30", "Ga 0.63 2.36 0.28", "Ga 0.64 0.54 -2.34", "Ga 2.26 -0.61 0.43", "N -0.94 -2.41 -0.33", "N -0.94 -0.48 2.38", "N -2.49 0.44 -0.29"]}, "Bader_charges_and_volumes_in_HSE06": "Sn +1.25 e and 17.6 Å³", "elastic_dipole_eV": {"HSE06": [2.2, 10.3, 5.8, -2.4, 1.0, -1.1], "DD-r²SCAN": [2.2, 10.6, 5.8, -2.4, 1.5, -1.6], "r²SCAN": [2.7, 10.4, 6.2, -2.2, 1.6, -1.7]}, "relaxation_volume_Å3": {"HSE06": 4.9, "DD-r²SCAN": 4.8, "r²SCAN": 5.3}, "relaxation_volume_with_the_Fermi_level_at_the_conduction_band_Å3": {"HSE06": 11.1, "DD-r²SCAN": 10.8, "r²SCAN": 11.0}, "slopes_of_the_formation_energy": {"meV_per_%_of_biaxial_strain": {"(0 0 1)": {"HSE06": -98, "DD-r²SCAN": -100, "r²SCAN": -102}}, "meV_per_%_of_strain_under_uniaxial_stress": {"[1 0 0]": {"HSE06": 20, "DD-r²SCAN": 22, "r²SCAN": 17}, "[1 1 0]": {"HSE06": -47, "DD-r²SCAN": -42, "r²SCAN": -40}, "[0 1 0]": {"HSE06": -73, "DD-r²SCAN": -80, "r²SCAN": -79}}}}, {"charge": 0, "net_spin_μB": 0, "structure_in_HSE06": {"point_group_within_0.1_Å": "1", "in_words": "One Sn has 3 N at 2.10 to 2.16 Å and 1 Ga at 2.78 Å, and lies 0.34 Å from a site of Ga, which in the perfect crystal has 4 neighbours at a mean 1.95 Å. A site of N, which in the perfect crystal has 4 neighbours at a mean 1.95 Å, is empty, with 1 Sn at 1.72 Å and 3 Ga at 1.85 to 2.00 Å from its middle.", "nearest_atoms_Å": ["Sn -0.63 -0.48 0.33", "Ga 0.64 2.29 0.05", "Ga 0.64 0.71 -2.21", "Ga 2.15 -0.57 0.41", "N -0.98 -2.43 -0.36", "N -0.99 -0.46 2.41", "N -2.46 0.46 -0.31"]}, "Bader_charges_and_volumes_in_HSE06": "Sn +1.25 e and 16.9 Å³", "elastic_dipole_eV": {"HSE06": [-1.8, 11.3, 6.4, -6.4, -0.1, 0.2], "DD-r²SCAN": [-2.1, 11.7, 6.5, -6.6, 0.3, -0.2], "r²SCAN": [-1.6, 11.2, 6.7, -6.1, 0.5, -0.4]}, "relaxation_volume_Å3": {"HSE06": 4.3, "DD-r²SCAN": 4.1, "r²SCAN": 4.4}, "slopes_of_the_formation_energy": {"meV_per_%_of_biaxial_strain": {"(0 0 1)": {"HSE06": -64, "DD-r²SCAN": -64, "r²SCAN": -64}}, "meV_per_%_of_strain_under_uniaxial_stress": {"[1 0 0]": {"HSE06": 65, "DD-r²SCAN": 70, "r²SCAN": 63}, "[1 1 0]": {"HSE06": -67, "DD-r²SCAN": -65, "r²SCAN": -59}, "[0 1 0]": {"HSE06": -64, "DD-r²SCAN": -70, "r²SCAN": -69}}}}], "levels": [{"transition": "(+2/+1)", "above_the_valence_band_eV": {"HSE06": 2.54, "DD-r²SCAN": 2.71, "r²SCAN": 1.88}, "growth_of_its_distance_from_the_valence_band_meV_per_GPa": {"HSE06": -12, "DD-r²SCAN": -12, "r²SCAN": -13}, "growth_of_its_distance_from_the_conduction_band_meV_per_GPa": {"HSE06": 50, "DD-r²SCAN": 50, "r²SCAN": 48}}, {"transition": "(+1/0)", "above_the_valence_band_eV": {"HSE06": 2.59, "DD-r²SCAN": 2.88, "r²SCAN": 2.04}, "growth_of_its_distance_from_the_valence_band_meV_per_GPa": {"HSE06": -4, "DD-r²SCAN": -4, "r²SCAN": -5}, "growth_of_its_distance_from_the_conduction_band_meV_per_GPa": {"HSE06": 43, "DD-r²SCAN": 42, "r²SCAN": 41}}], "agreement_of_the_methods": "Each of the defect's volumes and slopes has 3 methods. Of the 20 that aren't close to zero, they agree on every sign, and their range is a median 8% of the largest size. They agree on the order of the charges' volumes.", "series_in_HSE06": {"hydrostatic_pressure": {"volume_change_%": [-1.5, 0.0, 1.5], "pressure_GPa": [3.09, 0.0, -2.88], "band_gap_eV": [3.341, 3.225, 3.11], "charge_+2": {"change_in_formation_energy_meV": [122, 0, -129], "the_same_at_the_conduction_band_meV": [354, 0, -359], "mean_distance_from_Sn_to_its_3_nearest_N_Å": [2.08, 2.09, 2.1], "mean_distance_from_an_empty_site_of_N_to_its_neighbours_Å": [2.029, 2.054, 2.08]}, "charge_+1": {"change_in_formation_energy_meV": [87, 0, -96], "the_same_at_the_conduction_band_meV": [203, 0, -211], "mean_distance_from_Sn_to_its_3_nearest_N_Å": [2.1, 2.11, 2.12], "mean_distance_from_an_empty_site_of_N_to_its_neighbours_Å": [1.922, 1.944, 1.966]}, "charge_0": {"change_in_formation_energy_meV": [75, 0, -84], "mean_distance_from_Sn_to_its_3_nearest_N_Å": [2.114, 2.124, 2.135], "mean_distance_from_an_empty_site_of_N_to_its_neighbours_Å": [1.845, 1.863, 1.88]}, "(+2/+1)_above_the_valence_band_eV": [2.502, 2.537, 2.571], "(+1/0)_above_the_valence_band_eV": [2.581, 2.593, 2.605]}, "biaxial_strain_on_(0 0 1)": {"strain_%": [-2.0, -1.0, 0.0, 1.0, 2.0], "stress_GPa": [-9.77, -4.71, 0.0, 4.37, 8.4], "volume_change_per_unit_strain": 1.52, "band_gap_eV": [3.321, 3.282, 3.225, 3.094, 2.944], "rise_of_the_valence_top_beyond_its_mean_slope_meV": [15, 4, 0, 62, 137], "charge_+2": {"change_in_formation_energy_meV": [314, 161, 0, -53, -102], "the_same_at_the_conduction_band_meV": [506, 275, 0, -315, -664], "mean_distance_from_Sn_to_its_3_nearest_N_Å": [2.07, 2.079, 2.09, 2.099, 2.109], "mean_distance_from_an_empty_site_of_N_to_its_neighbours_Å": [2.01, 2.031, 2.054, 2.078, 2.103]}, "charge_+1": {"change_in_formation_energy_meV": [89, 84, 0, -54, -132], "the_same_at_the_conduction_band_meV": [185, 141, 0, -184, -413], "mean_distance_from_Sn_to_its_3_nearest_N_Å": [2.105, 2.1, 2.11, 2.118, 2.124], "mean_distance_from_an_empty_site_of_N_to_its_neighbours_Å": [1.91, 1.925, 1.944, 1.965, 1.991]}, "charge_0": {"change_in_formation_energy_meV": [70, 50, 0, -78, -183], "mean_distance_from_Sn_to_its_3_nearest_N_Å": [2.104, 2.114, 2.124, 2.135, 2.145], "mean_distance_from_an_empty_site_of_N_to_its_neighbours_Å": [1.832, 1.847, 1.863, 1.879, 1.898]}, "(+2/+1)_above_the_valence_band_eV": [2.312, 2.46, 2.537, 2.536, 2.507], "(+1/0)_above_the_valence_band_eV": [2.574, 2.559, 2.593, 2.568, 2.542]}, "uniaxial_stress_along_[1 0 0]_unless_another_is_named": {"strain_%": [-1.0, 0.0, 1.0], "stress_GPa": [-3.15, 0.0, 3.02], "volume_change_per_unit_strain": 0.52, "band_gap_eV": [3.206, 3.225, 3.166], "rise_of_the_valence_top_beyond_its_mean_slope_meV": [39, 0, 36], "charge_+2": {"direction": ["[1 1 0]", null, "[1 0 0]"], "change_in_formation_energy_meV": [118, 0, -13], "the_same_at_the_conduction_band_meV": [80, 0, -131], "mean_distance_from_Sn_to_its_3_nearest_N_Å": [2.087, 2.09, 2.094], "mean_distance_from_an_empty_site_of_N_to_its_neighbours_Å": [2.047, 2.054, 2.065]}, "charge_+1": {"direction": ["[1 0 0]", null, "[0 1 0]"], "change_in_formation_energy_meV": [15, 0, -62], "the_same_at_the_conduction_band_meV": [-4, 0, -120], "mean_distance_from_Sn_to_its_3_nearest_N_Å": [2.106, 2.11, 2.137], "mean_distance_from_an_empty_site_of_N_to_its_neighbours_Å": [1.939, 1.944, 1.971]}, "charge_0": {"direction": ["[1 0 0]", null, "[1 1 0]"], "change_in_formation_energy_meV": [-69, 0, -74], "mean_distance_from_Sn_to_its_3_nearest_N_Å": [2.12, 2.124, 2.124], "mean_distance_from_an_empty_site_of_N_to_its_neighbours_Å": [1.858, 1.863, 1.869]}, "(+2/+1)_above_the_valence_band_eV": [2.434, 2.537, 2.488], "(+1/0)_above_the_valence_band_eV": [2.509, 2.593, 2.58]}}, "run_times": ["HSE06 relaxation and search for lower states of the perfect supercell, in the DFT code (300 atoms): 44 s on one H100.", "HSE06 relaxation and search for lower states, in the DFT code, 4 runs (299 atoms): 48 to 78 s each on one H100.", "HSE06 relaxations and searches for lower states under strain of the perfect supercell, in the DFT code, 5 runs (300 atoms): 83 to 145 s each on one H200.", "HSE06 relaxations and searches for lower states under strain, in the DFT code, 3 runs (299 atoms): 357 to 382 s each on one H100.", "DD-r²SCAN relaxation and search for lower states of the perfect supercell, in the DFT code (300 atoms): 58 s on one H200.", "DD-r²SCAN relaxation and search for lower states, in the DFT code, 3 runs (299 atoms): 65 to 124 s each on one H100.", "r²SCAN relaxation and search for lower states of the perfect supercell, in the DFT code (300 atoms): 103 s on 32 vCPUs (AMD EPYC).", "r²SCAN relaxation and search for lower states, in the DFT code, 3 runs (299 atoms): 146 to 368 s each on 32 vCPUs (AMD EPYC, AMD EPYC 9755)."]}